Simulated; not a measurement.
{"formula": "RaRuCl6", "space_group": "C2/c", "property": "Bader charges", "method": {"name": "r²SCAN+rVV10, with Bader's analysis of the density", "program": "our DFT code", "known_error": "In our tests on over 100 crystals, our DFT code's and VASP's mean charges of an element differed by 0.01 e in the median, and by about 0.3 e at most, in perchlorates, where our DFT code's match a calculation with all the electrons."}, "notes": ["Sites are numbered by element in the order of the structure's list, and are given only where an element's atoms differ by 0.05 e or more.", "A Bader charge is not an oxidation state: in a salt it's usually smaller, and in an alloy it also counts how the atoms share the space.", "Our own script averages the atoms' charges, and gives any maximum of the density on a bond between two like atoms of a non-metal or metalloid to those atoms.", "The values leave out spin–orbit coupling.", "The remaining notes are on the crystal's structure and ground state.", "Nearly all the compounds of Ra from which the hull is built are copies of like elements' compounds, so a missing competing phase is likelier than usual.", "Without a U, the gap in r²SCAN+rVV10 of a compound with moments on an open d shell can be several times too narrow.", "The magnetic orders were compared without spin–orbit coupling, which is strong on Ru, and can change which is lowest.", "r²SCAN+rVV10 can choose the wrong magnetic order, or give one to a crystal that really has none."], "values": {"mean_charges_e": {"Ra": 1.66, "Ru": 1.41, "Cl": -0.51}, "charges_of_unlike_sites_e": {"Cl1": -0.44, "Cl2": -0.54, "Cl3": -0.55}, "mean_basin_volumes_Å3": {"Ra": 28.9, "Ru": 12.5, "Cl": 29.7}}, "structure": {"cell": {"a": 9.621, "b": 8.656, "c": 10.746, "beta": 92.88}, "sites": [["Ra", "4e", 0, 0.5166, 0.25], ["Ru", "4c", 0.25, 0.25, 0], ["Cl", "8f", 0.0243, 0.1869, 0.9415], ["Cl", "8f", 0.1927, 0.4853, 0.5071], ["Cl", "8f", 0.2015, 0.2162, 0.212]], "relaxed_in": "r²SCAN+rVV10", "starting_structure": "a guess, made by putting other elements into another crystal's structure, with its cell estimated from like compounds, by learned potentials and a fit to DFT's volumes"}, "ground_state": {"method": "r²SCAN+rVV10", "program": "our DFT code", "energy_above_hull_meV_per_atom": 0, "magnetic_order": "antiferromagnetic"}, "run_times": {"this_property": ["Our DFT code, r²SCAN+rVV10 single point with Bader charges (32 atoms, 48 k-points, spin-polarised): 2.6 min on 16 vCPUs (Intel Xeon)."]}}